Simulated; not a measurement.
{"formula": "BaAt2", "space_group": "P-62m", "property": "relaxed structure and formation energy", "method": {"name": "r²SCAN+rVV10", "program": "our DFT code", "known_error": "On compounds with a large volume per atom in our tests, it missed measured formation enthalpies by 0.06 eV per atom and volumes by 1.7% on average."}, "notes": ["A learned potential took the relaxation's first steps, and DFT finished it. No distortion of lower symmetry was looked for, except any that an order of spins or orbitals brings, so the crystal may be unstable against one.", "The values with spin–orbit coupling rest on a further run, with no atom moved. All the others leave it out. In our tests on six compounds, our DFT code and VASP differed by 0.01 eV per atom on average in the coupling's effect on the formation energy.", "The hull is built from a list of measured and predicted phases of these elements, in the same method. Most of those were relaxed by a learned potential and then loosely by DFT, which in a few left the potential's cell as it was.", "A label such as Ba1 counts that element's sites, in the structure's order.", "Nearly all the compounds of At from which the hull is built are copies of like elements' compounds, so a missing competing phase is likelier than usual.", "Spin–orbit coupling, left out unless a result names it, is strong in At. In our r²SCAN tests it raised four astatides' formation energies by 0.2 eV per At atom, lowered KAtF₄'s by as much, and narrowed the astatides' gaps by up to 0.9 eV.", "Astatine has no stable isotope, so this crystal is radioactive.", "The gap in r²SCAN+rVV10 is typically 20 to 30% too narrow, by our tests.", "With spin–orbit coupling a gap in r²SCAN+rVV10 is usually too narrow, so it needn't be nearer the real one than the gap without."], "values": {"formation_energy_eV_per_atom": -1.819, "energy_above_hull_meV_per_atom": 0, "band_gap_eV": 2.84, "gap_is_direct": true, "least_direct_gap_eV": 2.84, "density_g_per_cm3": 6.89, "volume_Å3_per_atom": 44.76, "magnetic_order": "none", "formation_energy_with_spin_orbit_eV_per_atom": -1.677, "band_gap_with_spin_orbit_eV": 1.94, "least_direct_gap_with_spin_orbit_eV": 1.94, "dimensions_of_bonding": 3, "is_polar": false, "nearest_neighbours_Å": {"Ba–At": 3.55}, "neighbours": {"Ba1": "9 At (6 at 3.57 and 3 at 3.82 Å) [BaAt₉ tricapped trigonal prism]", "Ba2": "9 At (3 at 3.55 and 6 at 3.88 Å) [BaAt₉ tricapped trigonal prism]", "At1": "5 Ba (1 at 3.82 and 4 at 3.88 Å)", "At2": "4 Ba (2 at 3.55 and 2 at 3.57 Å)"}, "lowest_mixture_of_other_formulas": [{"formula": "Ba3At5", "space_group": "C2/m", "share_of_atoms": 0.667, "formation_energy_eV_per_atom": -1.683, "structure_is_by_analogy": true}, {"formula": "BaAt3", "space_group": "P2_1/m", "share_of_atoms": 0.333, "formation_energy_eV_per_atom": -1.365, "structure_is_by_analogy": true}], "energy_above_that_mixture_meV_per_atom": -242}, "structure": {"cell": {"a": 9.411, "c": 5.252}, "sites": [["Ba", "1a", 0, 0, 0], ["Ba", "2d", "1/3", "2/3", 0.5], ["At", "3f", 0.4063, 0, 0], ["At", "3g", 0.7427, 0, 0.5]], "relaxed_in": "r²SCAN+rVV10", "before_relaxation": {"source": "a guess, made by putting other elements into another crystal's structure, with its cell estimated from like compounds, by learned potentials and a fit to DFT's volumes", "space_group": "P-62m", "cell": {"a": 9.424, "c": 5.368}, "sites": [["Ba", "1a", 0, 0, 0], ["Ba", "2d", "1/3", "2/3", 0.5], ["At", "3f", 0.4029, 0, 0], ["At", "3g", 0.7419, 0, 0.5]]}}, "notes_on_the_results": {"notes": ["The formation energy is relative to bcc Ba and solid At₂ (a calculated form, as the solid has never been made).", "Another structure of this formula, one built by analogy with a form of BaI₂, in space group Pnma, is level with the crystal, and its volume is about 2% larger.", "The relaxed crystal is itself among the listed phases, one built by analogy with a form of BaCl₂.", "No moments survive from a start with parallel spins.", "The band gap is direct, at Γ."]}, "run_times": {"relaxation_and_ground_state": ["The learned potential PET-MAD, first guess at the structure, which DFT may not use (9 atoms): 10 s on 4 vCPUs (AMD EPYC).", "Our DFT code, r²SCAN+rVV10 single point, 2 runs (9 atoms): 35 s (36 k-points) and 1.7 min (45 k-points, spin-polarised) on 4 vCPUs (Intel Xeon).", "Our DFT code, r²SCAN+rVV10 relaxation (9 atoms, 45 k-points, 23 steps): 13 min on 4 vCPUs (Intel Xeon).", "Our DFT code, r²SCAN+rVV10 relaxation (9 atoms, 112 k-points, 2 steps): 14 s on 16 vCPUs (AMD EPYC).", "Our DFT code, r²SCAN+rVV10 single point with band energies (9 atoms, 45 k-points, bands at 45 k-points): 22 s on 16 vCPUs (Intel Xeon).", "Our DFT code, r²SCAN+rVV10 single point with band energies (9 atoms, 45 k-points, bands at 9 k-points): 57 s on 4 vCPUs (Intel Xeon).", "Our DFT code, r²SCAN+rVV10+SOC single point with band energies, 2 runs (9 atoms, 36 k-points): 37 s (bands at 8 k-points) and 4.4 min (with a search for the band edges over many further k-points) on 16 vCPUs.", "Together these used 2.6 vCPU-hours."]}}